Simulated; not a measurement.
{"formula": "Ba3Ga5", "space_group": "Cmcm", "property": "orbital make-up of the electronic states", "method": {"name": "r²SCAN, with Löwdin's projections of the states", "program": "our DFT code", "known_error": "In our tests on 61 crystals, our DFT code and VASP agreed within 0.05 eV on a centre and 1 point on a share nine times in ten, but another choice of orbitals often changes a share by 10 to 60% of itself, and typically moves a centre by 0.1 eV, or by 0.3 for an early metal's d and 0.7 for a metal's p."}, "notes": ["Our DFT code projects the states on free atoms' orbitals, made orthogonal by Löwdin's method, and our own script averages over energy, so counts and shares are approximate.", "A shell's centre is the mean energy of the middle 80% of its filled states, over all its element's atoms, and its marks are the means around their 10% and 90% points. Its count includes its share of the bonds, so a formally empty shell has one too.", "Energies are from the Fermi level, and states are counted down to −17 eV. A shell may have gaps between its marks, so its centre is a mean and needn't be a level. Weight in a distant band can pull a mark far out, and the centre too.", "Densities of states are of both spins, and are converged to about 5%, except beside narrow peaks and in dips. Those at the Fermi level are averaged over about 0.1 eV, so beside a steep edge they take in its tail.", "The rest of the states lies in shells that aren't named, such as most elements' outer s, or in no orbital, as between the atoms. Most metals' empty p shells aren't projected on, so their neighbours' counts and shares take in part of that weight.", "The empty d shell of Ba is projected on for the shares, and not for the counts.", "The d shell of Ba is wide enough to take in part of the neighbours' states, so its weight at the Fermi level can be too high.", "These states are calculated without spin–orbit coupling, which would split Ba 5p."], "caution": "The crystal's structure or ground state is in some doubt; see the notes after the results.", "values": {"filled_shells": {"Ba 5p": {"electrons_per_atom": 5.9, "centre_eV": -13.89, "lower_mark_eV": -14.3, "upper_mark_eV": -13.4}, "Ga 4s": {"electrons_per_atom": 1.3, "centre_eV": -5.86, "lower_mark_eV": -8.5, "upper_mark_eV": -2.6}, "Ga 4p": {"electrons_per_atom": 2.5, "centre_eV": -2.11, "lower_mark_eV": -7.8, "upper_mark_eV": -0.3}}, "states_at_the_fermi_level_per_eV_per_atom": 0.44, "mean_states_per_eV_per_atom_in_ranges_from_the_fermi_level": {"−1.5 to 0 eV": 0.64, "−0.3 to 0 eV": 0.57, "0 to 0.3 eV": 0.37, "0 to 1.5 eV": 0.45}, "shares_at_the_fermi_level_percent": {"Ga 4p": 54, "Ba 5d": 38, "Ga 4s": 3, "the rest": 5}, "states_at_the_fermi_level_per_eV_per_atom_of_its_element": {"Ba 5d": 0.45, "Ga 4s": 0.023, "Ga 4p": 0.38}}, "structure": {"cell": {"a": 4.483, "b": 12.894, "c": 16.111}, "sites": [["Ba", "4c", 0, 0.1414, 0.25], ["Ba", "8f", 0, 0.4336, 0.0997], ["Ga", "4c", 0, 0.8419, 0.25], ["Ga", "8f", 0, 0.1659, 0.0381], ["Ga", "8f", 0, 0.2664, 0.6057]], "relaxed_in": "r²SCAN", "starting_structure": "a guess, made by putting other elements into another crystal's structure, and relaxing or resizing it with learned potentials"}, "ground_state": {"method": "r²SCAN", "program": "our DFT code", "energy_above_hull_meV_per_atom": 31, "magnetic_order": "none"}, "notes_on_the_results": {"notes": ["Within 1.5 eV of the Fermi level the density of states, per eV and atom and averaged over about 0.1 eV, is highest (0.80) at −0.95 eV. It stays above half of that from −1.28 to +0.08 eV. Within 1.5 eV of the Fermi level it is lowest (0.35) at +1.35 eV.", "The remaining notes are on the crystal's structure and ground state.", "The crystal's relaxation moved far from the starting structure."]}, "run_times": {"this_property": ["Our DFT code, r²SCAN single point with density of states, 2 runs (16 atoms, 243 k-points, 1,024-point k-mesh for the density of states): 2.4 to 3.0 min each on 16 vCPUs (Intel Xeon).", "Of these, the runs added for the analysis of the shells (methods run: r²SCAN) used 38 vCPU-minutes.", "Of these, the runs added for the analysis of the Fermi level (methods run: r²SCAN) used 49 vCPU-minutes.", "A calculation may also rest on runs that weren't added for it."]}}